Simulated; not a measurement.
{"material": "I222 Ag₂BaSnSe₄(001) on Fm-3m NaF(100)", "family": "junctions of semiconductors and insulators", "design": {"substrate": "NaF", "film": "Ag2BaSnSe4", "fit": 1}, "method": "One abrupt interface between two stoichiometric slabs in vacuum, at 0 K, with the film strained to the substrate. Indices are on the axes of each space group's standard setting. Each crystal was relaxed beforehand in r²SCAN+rVV10 in VASP. The learned potential PET-MAD ranked its faces and endings, and with D3 chose the arrangement, and but for magnetic metals and some other magnets set the film's thinning and inner displacements and each slab's far face, which DFT holds as they are. r²SCAN+rVV10 in our DFT code (PAW, 480 eV, dipole correction) relaxed up to 6 Å on each side of the interface, and the same atoms of each slab alone, for up to three pairs of endings. The values are those of the pair with the highest work of separation less the cost of its two cuts, which is the potential's less what the bare slabs gain in DFT. Band edges are those of the unstrained bulk crystals in HSE06, plus any spin–orbit shift from r²SCAN in VASP, lined up by the atoms' potentials in each slab's middle, and followed to the interface along any field there.", "check_against_measurements": {"summary": "The valence offsets were compared with published measurements on 103 pairs, whatever face was measured, and the conduction offsets on 40, many of them derived from measured gaps. They were 0.91 and 0.93 eV off (root mean square). Half of the valence offsets were within 0.38 eV, but 19 missed by over 1 eV, and the worst by 3.9 eV. Sorted afterwards, those with a face that is said to be made neutral by a partly filled plane, or with a warning of a field, did no better than predicting no change, and those with a gap of over 6 eV were about 1.2 eV off. The work and the dipole are unchecked. About a fifth of the library was added after this comparison: most of its magnets, ordered alloys and semimetals, every crystal of over 24 atoms, and those with Pr, Nd or a noble gas.", "properties": {"valence offset": {"bar": "missed, with a mean error in a change of 0.92 eV, against a bar of 0.35 and 1.76 for predicting no change", "least_change_taken_as_resolved": "0.95 eV"}, "conduction offset": {"bar": "missed, with a mean error in a change of 0.70 eV, against a bar of 0.35 and 1.42 for predicting no change", "least_change_taken_as_resolved": "0.95 eV"}}}, "known_limit": "Our DFT code often warns that a k-mesh, which is shifted off Γ, lacks the crystal's symmetry. For 107 bulk crystals with that warning, the HSE06 gaps were within 0.1 eV of VASP's. Its effect on the slabs is untested.", "warnings": ["Nothing tests how far the two crystals would react in time, or whether this interface could be grown. Other faces, endings or oxygen contents can give very different values."], "substrate": {"formula": "NaF", "space_group": "Fm-3m", "lattice_lengths_A": [4.546, 4.546, 4.546], "face": "(100)", "cells_in_the_ending": 1, "outer_planes_before_relaxing": "NaF, NaF at 2.3 Å", "on_the_relaxed_bare_face": "each element's outermost atom lies at a depth of 0.0 Å for F and 0.0 Å for Na", "hse06_gap_eV": 8.84, "r2scan_rvv10_gap_without_spin_orbit_coupling_eV": 7.39, "spin_orbit_coupling_included": false, "bare_ionisation_energy_eV": 8.34, "bare_electron_affinity_eV": -0.49}, "film": {"formula": "Ag2BaSnSe4", "space_group": "I222", "lattice_lengths_A": [7.139, 7.479, 8.349], "face": "(001)", "cells_in_the_ending": 1, "outer_planes_before_relaxing": "AgSe₂, BaSn at 1.5 Å, AgSe₂ at 3.0 Å", "on_the_relaxed_bare_face": "each element's outermost atom lies at a depth of 0.0 Å for Se, 0.2 Å for Ag, 1.3 Å for Sn and 1.6 Å for Ba", "note": "The lattice lengths are the unstrained crystal's, and the bare levels the strained film's.", "hse06_gap_eV": 0.87, "r2scan_rvv10_gap_without_spin_orbit_coupling_eV": 0.39, "spin_orbit_coupling_included": true, "bare_ionisation_energy_eV": 4.92, "bare_electron_affinity_eV": 4.05}, "fit": "1 cell of Ag₂BaSnSe₄(001) on 5 of NaF(100), with [010] along [01-3], in 51.7 Å² and 128 atoms; the film is strained by +0.7% and −3.9% in the plane and +2.0% along its normal", "values": {"valence_offset_eV": 3.85, "conduction_offset_eV": -4.11, "work_of_separation_J_per_m2": 0.22, "shortest_distance_across_A": 2.74, "interface_dipole_eV": 0.43, "alignment": "straddling (type I), with the lower conduction edge in Ag₂BaSnSe₄ and the higher valence edge in Ag₂BaSnSe₄"}, "standard_errors": {}, "definitions": {"valence_offset_eV": "The film's valence edge less the substrate's.", "conduction_offset_eV": "The film's conduction edge less the substrate's.", "work_of_separation_J_per_m2": "The energy to part the interface into two relaxed slabs, with the film still strained.", "shortest_distance_across_A": "The shortest distance between an atom of the substrate and one of the film.", "interface_dipole_eV": "How far joining raises the film's levels against the substrate's, from where a common vacuum level puts them."}, "search": ["the learned potential PET-MAD, with D3's dispersion, relaxed 32 placings, and has a work of separation of 0.32 J/m² for this one", "NaF ends, before relaxing and in one cell of its face, in NaF, NaF at 2.3 Å", "Ag₂BaSnSe₄ ends, before relaxing and in one cell of its face, in AgSe₂, BaSn at 1.5 Å, AgSe₂ at 3.0 Å", "Ag₂BaSnSe₄ is chiral, and the search may have laid it in either hand"], "other_endings": [], "bonding": "shortest distance across 2.74 Å (Ag–F, the film's atom first); contacts within 1.17 times their covalent radii and 0.7 Å of both atoms' shortest: Se–Na 3.9 per nm² at 2.97–2.98 Å", "structure": {"cell_A": [[3.214, 6.429, 0.0], [-6.429, 3.214, 0.0], [0.0, 0.0, 57.6]], "symbols": "Na F Na F Na F Na F Na F Na F Na F Na F Na F Na F Na F Na F Na F Na F Na F Na F Na F Na F Na F Na F Na F Na F Na F Na F Na F Na F Na F Na F Na F Na F Na F Na F Na F Na F Na F Na F Na F Na F Na F Na F Ag Se Se Ba Sn Se Se Ag Ag Se Se Ba Sn Se Se Ag Ag Se Se Ba Sn Se Se Ag Ag Se Se Ba Sn Se Se Ag Ag Se Se Ba Sn Se Se Ag Ag Se Se Ba Sn Se Se Ag", "substrate_atoms": 80, "positions_from_the_learned_potential_A": [[-1.61, 4.82, 7.29], [-3.21, 3.21, 7.25], [0.01, 6.43, 9.56], [-1.6, 4.83, 9.57], [-1.61, 4.82, 11.86], [-3.21, 6.43, 11.86], [-3.21, 3.21, 14.13], [-1.61, 4.82, 14.13], [-1.61, 4.82, 16.4], [-0.0, 3.21, 16.4], [-3.22, 3.22, 18.7], [-1.61, 4.83, 18.69], [-1.61, 4.84, 20.98], [-3.22, 3.23, 21.0], [-3.18, 3.2, 23.27], [-1.64, 4.86, 23.26], [-1.61, 8.03, 7.29], [-3.21, 6.43, 7.25], [-3.21, 3.22, 9.56], [-1.6, 8.04, 9.57], [-1.61, 8.04, 11.86], [-3.21, 9.64, 11.86], [-3.21, 6.43, 14.13], [-1.61, 8.04, 14.13], [-1.61, 8.04, 16.4], [-0.0, 6.43, 16.4], [-3.22, 6.44, 18.69], [-1.6, 8.04, 18.69], [-1.6, 8.04, 20.98], [-3.22, 6.44, 20.97], [-3.21, 6.45, 23.22], [-1.64, 8.05, 23.28], [-4.82, 4.82, 7.29], [-3.21, 9.64, 7.25], [-3.21, 6.43, 9.56], [-4.81, 4.83, 9.57], [-4.82, 4.82, 11.86], [-0.0, 3.21, 11.86], [0.0, 0.0, 14.13], [-4.82, 4.82, 14.13], [-4.82, 4.82, 16.4], [-3.21, 3.21, 16.4], [0.0, 0.01, 18.69], [-4.82, 4.83, 18.69], [-4.82, 4.84, 20.98], [-6.42, 3.23, 20.97], [-0.0, 0.02, 23.21], [-4.82, 4.84, 23.38], [1.61, 4.82, 7.29], [0.0, 3.21, 7.25], [-6.42, 3.22, 9.56], [1.61, 4.83, 9.57], [1.61, 4.82, 11.86], [-0.0, 6.43, 11.86], [0.0, 3.21, 14.13], [1.61, 4.82, 14.13], [1.61, 4.82, 16.4], [-3.21, 6.43, 16.4], [0.0, 3.22, 18.69], [1.61, 4.83, 18.69], [1.61, 4.84, 20.98], [0.01, 3.23, 20.99], [-0.04, 3.27, 23.27], [1.64, 4.85, 23.28], [-1.61, 1.6, 7.29], [0.0, 6.43, 7.25], [0.01, 3.22, 9.56], [-1.6, 1.61, 9.57], [-1.61, 1.61, 11.86], [-3.21, 3.21, 11.86], [0.0, 6.43, 14.13], [-1.61, 1.61, 14.13], [-1.61, 1.61, 16.4], [3.21, 6.43, 16.4], [-0.0, 6.44, 18.69], [-1.61, 1.62, 18.69], [-1.61, 1.62, 20.98], [0.0, 6.44, 21.0], [-0.0, 6.45, 23.33], [-1.58, 1.61, 23.26], [-0.0, 6.49, 50.16], [-0.77, 0.47, 50.35], [-2.45, 6.08, 50.34], [-1.62, 3.28, 48.68], [-3.22, 8.1, 49.0], [1.3, 4.21, 47.43], [-4.52, 2.35, 47.43], [-0.01, 6.49, 47.21], [-4.83, 4.88, 46.16], [-2.26, 5.25, 46.03], [-0.98, 1.3, 46.03], [-3.22, 8.1, 44.59], [-1.61, 3.28, 44.59], [-3.57, 2.63, 43.13], [0.34, 3.93, 43.13], [-4.83, 4.88, 43.08], [-0.01, 6.49, 41.84], [-0.67, 0.41, 41.8], [-2.56, 6.14, 41.8], [-1.62, 3.27, 40.33], [-3.22, 8.1, 40.33], [1.25, 4.24, 38.87], [-4.48, 2.32, 38.87], [-0.01, 6.49, 38.82], [-4.83, 4.88, 37.58], [-2.28, 5.23, 37.54], [-0.96, 1.32, 37.54], [-3.22, 8.1, 36.08], [-1.61, 3.28, 36.08], [-3.57, 2.63, 34.61], [0.34, 3.93, 34.61], [-4.83, 4.88, 34.57], [-0.01, 6.49, 33.32], [-0.67, 0.41, 33.28], [-2.56, 6.14, 33.28], [-1.62, 3.27, 31.82], [-3.22, 8.1, 31.82], [1.25, 4.2, 30.37], [-4.47, 2.33, 30.36], [-0.01, 6.48, 30.26], [-4.82, 4.87, 29.06], [-2.23, 5.22, 28.98], [-0.99, 1.33, 28.99], [-3.22, 8.09, 27.73], [-1.62, 3.27, 27.44], [-3.69, 2.64, 26.14], [0.45, 3.9, 26.13], [-4.83, 4.88, 25.98]], "relaxed_positions_A": [[-1.61, 4.82, 7.29], [-3.21, 3.21, 7.25], [0.01, 6.43, 9.56], [-1.6, 4.83, 9.57], [-1.61, 4.82, 11.86], [-3.21, 6.43, 11.86], [-3.21, 3.21, 14.13], [-1.61, 4.82, 14.13], [-1.61, 4.82, 16.4], [0.0, 3.21, 16.4], [-3.22, 3.22, 18.7], [-1.61, 4.83, 18.69], [-1.6, 4.84, 20.98], [-3.22, 3.23, 20.98], [-3.19, 3.2, 23.28], [-1.63, 4.86, 23.24], [-1.61, 8.03, 7.29], [-3.21, 6.43, 7.25], [-3.21, 3.22, 9.56], [-1.6, 8.04, 9.57], [-1.61, 8.04, 11.86], [-3.21, 9.64, 11.86], [-3.21, 6.43, 14.13], [-1.61, 8.04, 14.13], [-1.61, 8.04, 16.4], [0.0, 6.43, 16.4], [-3.22, 6.44, 18.69], [-1.61, 8.04, 18.69], [-1.6, 8.04, 20.98], [-3.22, 6.44, 20.96], [-3.22, 6.44, 23.22], [-1.64, 8.04, 23.26], [-4.82, 4.82, 7.29], [-3.21, 9.64, 7.25], [-3.21, 6.43, 9.56], [-4.81, 4.83, 9.57], [-4.82, 4.82, 11.86], [0.0, 3.21, 11.86], [0.0, 0.0, 14.13], [-4.82, 4.82, 14.13], [-4.82, 4.82, 16.4], [-3.21, 3.21, 16.4], [0.0, 0.01, 18.69], [-4.82, 4.83, 18.69], [-4.82, 4.84, 20.99], [-6.42, 3.23, 20.96], [0.0, 0.02, 23.22], [-4.82, 4.84, 23.35], [1.61, 4.82, 7.29], [0.0, 3.21, 7.25], [-6.42, 3.22, 9.56], [1.61, 4.83, 9.57], [1.61, 4.82, 11.86], [0.0, 6.43, 11.86], [0.0, 3.21, 14.13], [1.61, 4.82, 14.13], [1.61, 4.82, 16.4], [-3.21, 6.43, 16.4], [0.0, 3.22, 18.7], [1.61, 4.83, 18.69], [1.61, 4.84, 20.98], [0.01, 3.22, 20.98], [-0.03, 3.26, 23.28], [1.65, 4.85, 23.26], [-1.61, 1.6, 7.29], [0.0, 6.43, 7.25], [0.01, 3.22, 9.56], [-1.6, 1.61, 9.57], [-1.61, 1.61, 11.86], [-3.21, 3.21, 11.86], [0.0, 6.43, 14.13], [-1.61, 1.61, 14.13], [-1.61, 1.61, 16.4], [3.21, 6.43, 16.4], [0.0, 6.44, 18.7], [-1.61, 1.62, 18.69], [-1.61, 1.62, 20.98], [0.0, 6.44, 20.99], [0.0, 6.44, 23.32], [-1.58, 1.6, 23.24], [-0.0, 6.49, 50.18], [-0.76, 0.46, 50.37], [-2.45, 6.08, 50.36], [-1.62, 3.27, 48.7], [-3.22, 8.09, 49.02], [1.3, 4.21, 47.45], [-4.52, 2.34, 47.45], [-0.01, 6.49, 47.23], [-4.83, 4.88, 46.18], [-2.26, 5.25, 46.05], [-0.97, 1.29, 46.05], [-3.22, 8.09, 44.61], [-1.61, 3.27, 44.61], [-3.57, 2.62, 43.15], [0.34, 3.92, 43.15], [-4.83, 4.88, 43.11], [-0.01, 6.48, 41.86], [-0.67, 0.4, 41.82], [-2.56, 6.14, 41.82], [-1.61, 3.27, 40.36], [-3.22, 8.09, 40.36], [1.25, 4.23, 38.89], [-4.48, 2.31, 38.89], [-0.01, 6.49, 38.85], [-4.83, 4.88, 37.6], [-2.28, 5.22, 37.56], [-0.96, 1.32, 37.56], [-3.22, 8.09, 36.1], [-1.61, 3.27, 36.1], [-3.57, 2.62, 34.63], [0.34, 3.92, 34.63], [-4.83, 4.88, 34.59], [-0.01, 6.48, 33.34], [-0.67, 0.4, 33.31], [-2.56, 6.14, 33.31], [-1.61, 3.27, 31.84], [-3.22, 8.09, 31.84], [1.25, 4.2, 30.4], [-4.47, 2.34, 30.4], [-0.01, 6.48, 30.28], [-4.83, 4.87, 29.1], [-2.23, 5.22, 28.99], [-0.99, 1.32, 28.99], [-3.23, 8.09, 27.75], [-1.61, 3.27, 27.47], [-3.68, 2.63, 26.15], [0.45, 3.9, 26.15], [-4.83, 4.87, 26.09]], "largest_force_eV_per_A": 0.054}, "run_times": ["structure search with the learned potential PET-MAD and D3 (128 atoms): 116 s on 16 vCPUs (Intel Xeon).", "r²SCAN+rVV10 potentials and edges of a bulk crystal in our DFT code, 2 runs (2 to 8 atoms): 4 to 8 s each on 16 vCPUs (AMD EPYC).", "HSE06 band edges of a bulk crystal in our DFT code, 2 runs (2 to 8 atoms): 6 to 16 s each on 16 vCPUs (AMD EPYC).", "r²SCAN+rVV10 relaxation of a slab in our DFT code, 3 runs (48 to 128 atoms): 46 to 196 s each on 16 vCPUs (Intel Xeon).", "r²SCAN+rVV10 single point of a slab in our DFT code, 3 runs (48 to 128 atoms): 50 to 276 s each on 16 vCPUs (AMD EPYC)."]}